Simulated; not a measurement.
{"series": "Paramagnetic Ge on a site of N, at the charge +2, with S = 3/2", "what_changes": "the host or the site, and with them perhaps the atom that holds the spin", "about": "These values are gathered from the members' own records, and the series may have further members that aren't given here. A pair of members is compared in the methods that have both. The methods disagree on it if two put it in opposite orders, each by more than any stated margin, and it's otherwise too close to tell if one is within that margin. Signs are counted likewise. A percentage is null where the mean size is within the margin. Agreement between methods doesn't show that they're right.", "quantities": [{"quantity": "the isotropic hyperfine coupling of ⁷³Ge, in MHz", "methods_and_checks": ["These are calculated by DFT in VASP, in HSE06, a dielectric-dependent PBE0, r²SCAN and PBEsol, all at HSE06's static structure, with no spin–orbit coupling. Even in the hybrids, a small isotropic part can be off by tens of per cent or more for that reason, as each record's tests on radicals show. Each cell has one k-point. For the same spin density a coupling goes as 1/S. Against measured couplings, HSE06's median error in size was 7% for nuclei other than transition-metal guests' own, which passed our check, and 39% for those, which missed it: d³ and d⁵ ions were too small, and the d⁷ and d⁸ ions of Co, Ni and Cu too large."], "members": [{"member": "Ge_N(+2) in wurtzite AlN", "HSE06": 5.13, "DD-PBE0": 7.38, "PBEsol": -7.45}, {"member": "Ge_N(+2) in wurtzite GaN", "HSE06": 18.4, "DD-PBE0": 19.0, "PBEsol": 3.18}]}, {"quantity": "the net spin in the space that is nearer to the guest than to any other atom, in electrons", "methods_and_checks": ["These are calculated by DFT in VASP, in HSE06, a dielectric-dependent PBE0, r²SCAN and PBEsol, all at HSE06's static structure, with no spin–orbit coupling. Even in the hybrids, a small isotropic part can be off by tens of per cent or more for that reason, as each record's tests on radicals show. Each cell has one k-point. For the same spin density a coupling goes as 1/S. Against measured couplings, HSE06's median error in size was 7% for nuclei other than transition-metal guests' own, which passed our check, and 39% for those, which missed it: d³ and d⁵ ions were too small, and the d⁷ and d⁸ ions of Co, Ni and Cu too large."], "members": [{"member": "Ge_N(+2) in wurtzite AlN", "HSE06": 1.418, "DD-PBE0": 1.41, "r²SCAN": 1.383, "PBEsol": 1.302}, {"member": "Ge_N(+2) in wurtzite GaN", "HSE06": 1.291, "DD-PBE0": 1.258, "r²SCAN": 1.222, "PBEsol": 1.131}], "agreement": {"margin": 0.02, "all methods": {"on_each_member's_sign": {"agree": 2, "disagree": 0}, "on_each_pair's_order": {"agree": 1, "disagree": 0}}, "DD-PBE0 against HSE06": {"on_each_member's_sign": {"agree": 2, "disagree": 0}, "on_each_pair's_order": {"agree": 1, "disagree": 0}, "mean_difference": -0.0205, "mean_absolute_difference_as_percent_of_the_mean_size": 1.5, "mean_absolute_difference_in_changes_between_members_as_percent_of_their_mean_size": 19.7}, "r²SCAN against HSE06": {"on_each_member's_sign": {"agree": 2, "disagree": 0}, "on_each_pair's_order": {"agree": 1, "disagree": 0}, "mean_difference": -0.052, "mean_absolute_difference_as_percent_of_the_mean_size": 3.8, "mean_absolute_difference_in_changes_between_members_as_percent_of_their_mean_size": 26.8}, "PBEsol against HSE06": {"on_each_member's_sign": {"agree": 2, "disagree": 0}, "on_each_pair's_order": {"agree": 1, "disagree": 0}, "mean_difference": -0.138, "mean_absolute_difference_as_percent_of_the_mean_size": 10.2, "mean_absolute_difference_in_changes_between_members_as_percent_of_their_mean_size": 34.6}}}]}